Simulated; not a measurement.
{"material": "Fm-3m ScN(100) on Immm LiC(101)", "family": "junctions of semiconductors and insulators", "design": {"substrate": "LiC", "film": "ScN", "fit": 1}, "method": "One abrupt interface between two stoichiometric slabs in vacuum, at 0 K, with the film strained to the substrate. Each crystal was relaxed beforehand in r²SCAN+rVV10 in VASP. The learned potential PET-MAD ranked its faces and endings, and with D3 chose the arrangement, and but for a ferromagnet set the film's thinning and inner displacements and each slab's far face, which DFT holds as they are. r²SCAN+rVV10 in our DFT code (PAW, 480 eV, dipole correction) relaxed up to 6 Å on each side of the interface, and the same atoms of each slab alone, for up to three pairs of endings. The values are those of the pair with the highest work of separation less what its two cuts cost in the potential. Band edges are those of the unstrained bulk crystals in HSE06, plus any spin–orbit shift from r²SCAN in VASP, lined up by the atoms' potentials in each slab's middle, and followed to the interface along any field there.", "check_against_measurements": {"summary": "The valence offsets were compared with published measurements on 103 pairs, whatever face was measured, and the conduction offsets on 40, many of them derived from measured gaps. They were 0.91 and 0.93 eV off (root mean square). Half of the valence offsets were within 0.38 eV, but 19 missed by over 1 eV, and the worst by 3.9 eV. Sorted afterwards, those with a face that is said to be made neutral by a partly filled plane, or with a warning of a field, did no better than predicting no change, and those with a gap of over 6 eV were about 1.2 eV off. The work and the dipole are unchecked. About a fifth of the library was added after this comparison: most of its magnets, ordered alloys and semimetals, every crystal of over 24 atoms, and those with Pr, Nd or a noble gas.", "properties": {"valence offset": {"bar": "missed, with a mean error in a change of 0.92 eV, against a bar of 0.35 and 1.76 for predicting no change", "least_change_taken_as_resolved": "0.95 eV"}, "conduction offset": {"bar": "missed, with a mean error in a change of 0.70 eV, against a bar of 0.35 and 1.42 for predicting no change", "least_change_taken_as_resolved": "0.95 eV"}}}, "known_limit": "Our DFT code often warns that a k-mesh, which is shifted off Γ, lacks the crystal's symmetry. For 107 bulk crystals with that warning, the HSE06 gaps were within 0.1 eV of VASP's. Its effect on the slabs is untested.", "warnings": ["Nothing tests whether the two crystals would react, or whether this interface could be grown. Other faces, endings or oxygen contents can give very different values."], "substrate": {"formula": "LiC", "space_group": "Immm", "lattice_lengths_A": [3.582, 4.812, 5.329], "face": "(101)", "cells_in_the_ending": 1, "outer_planes_before_relaxing": "Li, C₂ at 0.7 Å, Li at 1.4 Å, Li at 3.0 Å", "hse06_gap_eV": 4.64, "spin_orbit_coupling_included": false, "bare_ionisation_energy_eV": 6.39, "bare_electron_affinity_eV": 1.75}, "film": {"formula": "ScN", "space_group": "Fm-3m", "lattice_lengths_A": [4.503, 4.503, 4.503], "face": "(100)", "cells_in_the_ending": 1, "outer_planes_before_relaxing": "ScN, ScN at 2.3 Å", "hse06_gap_eV": 0.92, "spin_orbit_coupling_included": false, "bare_ionisation_energy_eV": 4.3, "bare_electron_affinity_eV": 3.38}, "fit": "6 cells of ScN(100) on 4 of LiC(101), with [011] along [10-1], in 61.8 Å² and 232 atoms; the film is strained by +0.8% and +0.7% in the plane and −0.1% along its normal", "values": {"valence_offset_eV": 2.66, "conduction_offset_eV": -1.06, "work_of_separation_J_per_m2": 0.79, "shortest_distance_across_A": 2.05, "interface_dipole_eV": 0.57, "alignment": "straddling (type I), with the lower conduction edge in ScN and the higher valence edge in ScN"}, "standard_errors": {}, "definitions": {"valence_offset_eV": "The film's valence edge less the substrate's.", "conduction_offset_eV": "The film's conduction edge less the substrate's.", "work_of_separation_J_per_m2": "The energy to part the interface into two relaxed slabs, with the film still strained.", "shortest_distance_across_A": "The shortest distance between an atom of the substrate and one of the film.", "interface_dipole_eV": "How far joining raises the film's levels against the substrate's, from where a common vacuum level puts them."}, "search": ["the learned potential PET-MAD, with D3's dispersion, relaxed 32 placings, and has a work of separation of 1.07 J/m² for this one", "LiC ends, before relaxing and in one cell of its face, in Li, C₂ at 0.7 Å, Li at 1.4 Å, Li at 3.0 Å", "ScN ends, before relaxing and in one cell of its face, in ScN, ScN at 2.3 Å"], "other_endings": [], "bonding": "shortest distance across 2.05 Å (N–Li, the film's atom first); contacts within 1.17 times their covalent radii and 0.7 Å of both atoms' shortest: N–Li 4.9 per nm² at 2.05–2.12 Å, Sc–C 6.5 per nm² at 2.73–2.87 Å, Sc–Li 6.5 per nm² at 2.79–3.03 Å", "structure": {"cell_A": [[-5.138, 3.851, 0.0], [-5.772, -7.701, 0.0], [0.0, 0.0, 56.0]], "symbols": "Li C C Li Li C C Li Li C C Li Li C C Li Li C C Li Li C C Li Li C C Li Li C C Li Li C C Li Li C C Li Li C C Li Li C C Li Li C C Li Li C C Li Li C C Li Li C C Li Li C C Li Li C C Li Li C C Li Li C C Li Li C C Li Li C C Li Li C C Li Li C C Li Li C C Li Li C C Li Li C C Li Li C C Li Sc N Sc N Sc N Sc N Sc N Sc N Sc N Sc N Sc N Sc N Sc N Sc N Sc N Sc N Sc N Sc N Sc N Sc N Sc N Sc N Sc N Sc N Sc N Sc N Sc N Sc N Sc N Sc N Sc N Sc N Sc N Sc N Sc N Sc N Sc N Sc N Sc N Sc N Sc N Sc N Sc N Sc N Sc N Sc N Sc N Sc N Sc N Sc N Sc N Sc N Sc N Sc N Sc N Sc N Sc N Sc N Sc N Sc N Sc N Sc N", "substrate_atoms": 112, "positions_from_the_learned_potential_A": [[-6.42, -1.2, 7.47], [-5.12, -2.95, 7.99], [-4.37, -1.95, 7.99], [-3.05, -3.72, 8.7], [-4.89, -2.35, 10.25], [-4.68, -0.28, 10.98], [-6.81, -3.13, 10.98], [-6.59, -1.07, 11.69], [-3.3, -3.54, 13.23], [-7.09, -1.48, 13.94], [-6.34, -0.48, 13.94], [-4.99, -2.27, 14.65], [-6.84, -0.89, 16.2], [-5.49, -2.68, 16.91], [-4.74, -1.68, 16.91], [-3.39, -3.47, 17.62], [-5.24, -2.09, 19.17], [-5.02, -0.03, 19.88], [-7.15, -2.88, 19.88], [-6.93, -0.82, 20.59], [-3.65, -3.29, 22.15], [-7.44, -1.22, 22.89], [-6.69, -0.23, 22.88], [-5.35, -2.01, 23.58], [-7.18, -0.64, 25.16], [-5.87, -2.4, 25.9], [-5.12, -1.4, 25.91], [-3.84, -3.14, 26.47], [-2.41, -1.2, 7.47], [-6.25, 0.9, 7.99], [-5.5, 1.9, 7.99], [-4.18, 0.13, 8.7], [-6.02, 1.5, 10.25], [-0.66, -0.28, 10.98], [-2.8, -3.13, 10.98], [-2.58, -1.07, 11.69], [-4.42, 0.31, 13.23], [-3.08, -1.48, 13.94], [-2.32, -0.48, 13.94], [-6.12, 1.58, 14.65], [-2.82, -0.89, 16.2], [-6.61, 1.17, 16.91], [-5.86, 2.17, 16.91], [-4.52, 0.38, 17.62], [-6.36, 1.76, 19.17], [-1.0, -0.03, 19.88], [-3.14, -2.88, 19.88], [-2.92, -0.82, 20.59], [-4.78, 0.55, 22.13], [-3.44, -1.22, 22.88], [-2.67, -0.24, 22.83], [-6.47, 1.83, 23.52], [-3.23, -0.65, 25.08], [-1.85, -2.41, 25.87], [-1.1, -1.42, 25.72], [-4.86, 0.92, 26.41], [-9.31, -5.05, 7.47], [-2.24, 0.9, 7.99], [-7.26, -5.8, 7.99], [-5.94, -7.57, 8.7], [-2.01, 1.5, 10.25], [-7.56, -4.13, 10.98], [-3.93, 0.72, 10.98], [-9.47, -4.92, 11.69], [-0.41, 0.31, 13.23], [-4.2, 2.37, 13.94], [-9.22, -4.33, 13.94], [-2.1, 1.58, 14.65], [-3.95, 2.96, 16.2], [-2.6, 1.17, 16.91], [-7.62, -5.53, 16.91], [-0.5, 0.38, 17.62], [-2.35, 1.76, 19.17], [-7.9, -3.88, 19.88], [-4.27, 0.97, 19.88], [-4.04, 3.03, 20.59], [-0.75, 0.56, 22.1], [-4.55, 2.63, 22.81], [-9.57, -4.08, 22.81], [-2.46, 1.84, 23.44], [-4.27, 3.19, 24.96], [-2.96, 1.43, 25.7], [-7.99, -5.27, 25.7], [-0.94, 0.71, 25.94], [-5.3, -5.05, 7.47], [-9.14, -2.95, 7.99], [-8.39, -1.95, 7.99], [-7.06, -3.72, 8.7], [-8.91, -2.35, 10.25], [-3.55, -4.13, 10.98], [-5.68, -6.98, 10.98], [-5.46, -4.92, 11.69], [-7.31, -3.54, 13.23], [-5.96, -5.33, 13.94], [-5.21, -4.33, 13.94], [-9.0, -2.27, 14.65], [-5.71, -4.74, 16.2], [-9.5, -2.68, 16.91], [-8.75, -1.68, 16.91], [-7.4, -3.47, 17.62], [-9.25, -2.09, 19.17], [-3.89, -3.88, 19.88], [-6.02, -6.73, 19.88], [-5.8, -4.67, 20.59], [-7.65, -3.28, 22.13], [-6.3, -5.07, 22.84], [-5.56, -4.07, 22.88], [-9.35, -2.01, 23.52], [-6.06, -4.44, 25.08], [-4.73, -6.25, 25.72], [-3.99, -5.26, 25.87], [-8.02, -3.3, 26.4], [-8.52, -3.65, 48.5], [-2.42, 1.8, 48.53], [-2.42, 1.8, 46.34], [-8.52, -3.65, 46.36], [-8.52, -3.65, 44.13], [-2.42, 1.8, 44.13], [-2.42, 1.8, 41.88], [-8.52, -3.65, 41.88], [-8.52, -3.65, 39.63], [-2.42, 1.8, 39.63], [-2.42, 1.8, 37.38], [-8.52, -3.65, 37.38], [-8.52, -3.65, 35.13], [-2.42, 1.8, 35.13], [-2.42, 1.8, 32.91], [-8.52, -3.65, 32.92], [-8.51, -3.66, 30.68], [-2.44, 1.82, 30.69], [-2.41, 1.79, 28.46], [-8.47, -3.62, 28.49], [-6.59, -1.09, 48.5], [-6.27, -3.33, 48.53], [-6.27, -3.33, 46.34], [-6.6, -1.09, 46.36], [-6.59, -1.09, 44.13], [-6.27, -3.33, 44.13], [-6.27, -3.33, 41.88], [-6.59, -1.09, 41.88], [-6.59, -1.09, 39.63], [-6.27, -3.33, 39.63], [-6.27, -3.33, 37.38], [-6.59, -1.09, 37.38], [-6.59, -1.09, 35.13], [-6.27, -3.33, 35.13], [-6.27, -3.33, 32.92], [-6.59, -1.08, 32.94], [-6.61, -1.07, 30.7], [-6.26, -3.33, 30.69], [-6.25, -3.31, 28.54], [-6.62, -1.06, 28.61], [-4.67, 1.48, 48.5], [-4.35, -0.76, 48.53], [-4.34, -0.76, 46.34], [-4.67, 1.48, 46.36], [-4.67, 1.48, 44.13], [-4.35, -0.76, 44.13], [-4.35, -0.76, 41.88], [-4.67, 1.48, 41.88], [-4.67, 1.48, 39.63], [-4.35, -0.76, 39.63], [-4.35, -0.76, 37.38], [-4.67, 1.48, 37.38], [-4.67, 1.48, 35.13], [-4.35, -0.76, 35.13], [-4.35, -0.77, 32.92], [-4.67, 1.48, 32.92], [-4.66, 1.48, 30.68], [-4.34, -0.77, 30.69], [-4.36, -0.79, 28.54], [-4.68, 1.43, 28.49], [-5.95, -5.58, 48.5], [-4.99, 3.73, 48.53], [-4.99, 3.73, 46.34], [-5.95, -5.58, 46.36], [-5.95, -5.58, 44.13], [-4.99, 3.73, 44.13], [-4.99, 3.73, 41.88], [-5.95, -5.58, 41.88], [-5.95, -5.58, 39.63], [-4.99, 3.73, 39.63], [-4.99, 3.73, 37.38], [-5.95, -5.58, 37.38], [-5.95, -5.58, 35.13], [-4.99, 3.73, 35.13], [-4.99, 3.73, 32.92], [-5.95, -5.58, 32.93], [-5.95, -5.57, 30.69], [-4.98, 3.72, 30.68], [-5.01, 3.74, 28.56], [-5.98, -5.6, 28.56], [-4.02, -3.01, 48.5], [-8.84, -1.41, 48.53], [-8.84, -1.41, 46.34], [-4.03, -3.01, 46.36], [-4.03, -3.01, 44.13], [-8.84, -1.41, 44.13], [-8.84, -1.41, 41.88], [-4.03, -3.01, 41.88], [-4.03, -3.01, 39.63], [-8.84, -1.41, 39.63], [-8.84, -1.41, 37.38], [-4.03, -3.01, 37.38], [-4.03, -3.01, 35.13], [-8.84, -1.41, 35.13], [-8.84, -1.41, 32.92], [-4.03, -3.01, 32.93], [-4.01, -3.02, 30.7], [-8.85, -1.41, 30.7], [-8.84, -1.41, 28.5], [-4.01, -3.02, 28.53], [-2.1, -0.44, 48.5], [-6.92, 1.16, 48.53], [-6.91, 1.16, 46.34], [-2.1, -0.44, 46.36], [-2.1, -0.44, 44.13], [-6.92, 1.16, 44.13], [-6.92, 1.16, 41.88], [-2.1, -0.44, 41.88], [-2.1, -0.44, 39.63], [-6.92, 1.16, 39.63], [-6.92, 1.16, 37.38], [-2.1, -0.44, 37.38], [-2.1, -0.44, 35.13], [-6.92, 1.16, 35.13], [-6.91, 1.16, 32.92], [-2.1, -0.44, 32.93], [-2.11, -0.44, 30.69], [-6.92, 1.17, 30.7], [-6.91, 1.16, 28.5], [-2.08, -0.4, 28.56]], "relaxed_positions_A": [[-6.42, -1.2, 7.47], [-5.12, -2.95, 7.99], [-4.37, -1.95, 7.99], [-3.05, -3.72, 8.7], [-4.89, -2.35, 10.25], [-4.68, -0.28, 10.98], [-6.81, -3.13, 10.98], [-6.59, -1.07, 11.69], [-3.3, -3.54, 13.23], [-7.09, -1.48, 13.94], [-6.34, -0.48, 13.94], [-4.99, -2.27, 14.65], [-6.84, -0.89, 16.2], [-5.49, -2.68, 16.91], [-4.74, -1.68, 16.91], [-3.39, -3.47, 17.62], [-5.24, -2.09, 19.17], [-5.02, -0.03, 19.88], [-7.15, -2.88, 19.88], [-6.93, -0.82, 20.59], [-3.65, -3.28, 22.16], [-7.43, -1.23, 22.88], [-6.68, -0.23, 22.88], [-5.34, -2.01, 23.61], [-7.17, -0.64, 25.25], [-5.84, -2.42, 25.93], [-5.09, -1.42, 25.93], [-3.82, -3.16, 26.55], [-2.41, -1.2, 7.47], [-6.25, 0.9, 7.99], [-5.5, 1.9, 7.99], [-4.18, 0.13, 8.7], [-6.02, 1.5, 10.25], [-0.66, -0.28, 10.98], [-2.8, -3.13, 10.98], [-2.58, -1.07, 11.69], [-4.42, 0.31, 13.23], [-3.08, -1.48, 13.94], [-2.32, -0.48, 13.94], [-6.12, 1.58, 14.65], [-2.82, -0.89, 16.2], [-6.61, 1.17, 16.91], [-5.86, 2.17, 16.91], [-4.52, 0.38, 17.62], [-6.36, 1.76, 19.17], [-1.0, -0.03, 19.88], [-3.14, -2.88, 19.88], [-2.92, -0.82, 20.59], [-4.78, 0.56, 22.14], [-3.43, -1.22, 22.88], [-2.67, -0.23, 22.84], [-6.48, 1.82, 23.56], [-3.22, -0.64, 25.14], [-1.83, -2.42, 25.89], [-1.09, -1.42, 25.75], [-4.83, 0.93, 26.51], [-9.31, -5.05, 7.47], [-2.24, 0.9, 7.99], [-7.26, -5.8, 7.99], [-5.94, -7.57, 8.7], [-2.01, 1.5, 10.25], [-7.56, -4.13, 10.98], [-3.93, 0.72, 10.98], [-9.47, -4.92, 11.69], [-0.41, 0.31, 13.23], [-4.2, 2.37, 13.94], [-9.22, -4.33, 13.94], [-2.1, 1.58, 14.65], [-3.95, 2.96, 16.2], [-2.6, 1.17, 16.91], [-7.62, -5.53, 16.91], [-0.5, 0.38, 17.62], [-2.35, 1.76, 19.17], [-7.9, -3.88, 19.88], [-4.27, 0.97, 19.88], [-4.04, 3.03, 20.59], [-0.76, 0.57, 22.12], [-4.55, 2.63, 22.82], [-9.58, -4.07, 22.82], [-2.46, 1.84, 23.49], [-4.29, 3.21, 25.0], [-2.95, 1.42, 25.73], [-7.97, -5.28, 25.72], [-0.93, 0.7, 26.14], [-5.3, -5.05, 7.47], [-9.14, -2.95, 7.99], [-8.39, -1.95, 7.99], [-7.06, -3.72, 8.7], [-8.91, -2.35, 10.25], [-3.55, -4.13, 10.98], [-5.68, -6.98, 10.98], [-5.46, -4.92, 11.69], [-7.31, -3.54, 13.23], [-5.96, -5.33, 13.94], [-5.21, -4.33, 13.94], [-9.0, -2.27, 14.65], [-5.71, -4.74, 16.2], [-9.5, -2.68, 16.91], [-8.75, -1.68, 16.91], [-7.4, -3.47, 17.62], [-9.25, -2.09, 19.17], [-3.89, -3.88, 19.88], [-6.02, -6.73, 19.88], [-5.8, -4.67, 20.59], [-7.65, -3.27, 22.14], [-6.31, -5.07, 22.84], [-5.56, -4.07, 22.88], [-9.34, -2.0, 23.55], [-6.06, -4.43, 25.14], [-4.72, -6.27, 25.75], [-3.97, -5.27, 25.89], [-8.03, -3.34, 26.51], [-8.49, -3.67, 48.64], [-2.4, 1.79, 48.67], [-2.39, 1.79, 46.47], [-8.49, -3.67, 46.49], [-8.49, -3.67, 44.26], [-2.4, 1.79, 44.26], [-2.4, 1.79, 42.01], [-8.49, -3.67, 42.01], [-8.49, -3.67, 39.76], [-2.4, 1.79, 39.76], [-2.4, 1.79, 37.51], [-8.49, -3.67, 37.51], [-8.49, -3.67, 35.26], [-2.4, 1.79, 35.26], [-2.39, 1.78, 33.03], [-8.49, -3.67, 33.03], [-8.48, -3.68, 30.79], [-2.41, 1.8, 30.8], [-2.38, 1.77, 28.57], [-8.45, -3.64, 28.56], [-6.57, -1.1, 48.64], [-6.24, -3.35, 48.67], [-6.24, -3.35, 46.47], [-6.57, -1.1, 46.49], [-6.57, -1.1, 44.26], [-6.25, -3.35, 44.26], [-6.25, -3.35, 42.01], [-6.57, -1.1, 42.01], [-6.57, -1.1, 39.76], [-6.25, -3.35, 39.76], [-6.25, -3.35, 37.51], [-6.57, -1.1, 37.51], [-6.57, -1.1, 35.26], [-6.25, -3.35, 35.26], [-6.24, -3.35, 33.04], [-6.57, -1.1, 33.05], [-6.57, -1.1, 30.8], [-6.24, -3.35, 30.79], [-6.22, -3.33, 28.63], [-6.6, -1.08, 28.69], [-4.64, 1.46, 48.64], [-4.32, -0.78, 48.67], [-4.32, -0.78, 46.47], [-4.65, 1.46, 46.49], [-4.64, 1.46, 44.26], [-4.32, -0.78, 44.26], [-4.32, -0.78, 42.01], [-4.64, 1.46, 42.01], [-4.64, 1.46, 39.76], [-4.32, -0.78, 39.76], [-4.32, -0.78, 37.51], [-4.64, 1.46, 37.51], [-4.64, 1.46, 35.26], [-4.32, -0.78, 35.26], [-4.32, -0.78, 33.04], [-4.65, 1.46, 33.03], [-4.63, 1.46, 30.79], [-4.31, -0.79, 30.79], [-4.33, -0.81, 28.63], [-4.66, 1.42, 28.56], [-5.92, -5.6, 48.64], [-4.97, 3.71, 48.67], [-4.96, 3.71, 46.47], [-5.92, -5.6, 46.49], [-5.92, -5.6, 44.26], [-4.97, 3.71, 44.26], [-4.97, 3.71, 42.01], [-5.92, -5.6, 42.01], [-5.92, -5.6, 39.76], [-4.97, 3.71, 39.76], [-4.97, 3.71, 37.51], [-5.92, -5.6, 37.51], [-5.92, -5.6, 35.26], [-4.97, 3.71, 35.26], [-4.97, 3.71, 33.04], [-5.93, -5.6, 33.04], [-5.92, -5.59, 30.8], [-4.95, 3.7, 30.78], [-4.97, 3.71, 28.66], [-5.96, -5.62, 28.64], [-4.0, -3.03, 48.64], [-8.81, -1.42, 48.67], [-8.81, -1.42, 46.47], [-4.0, -3.03, 46.49], [-4.0, -3.03, 44.26], [-8.81, -1.42, 44.26], [-8.81, -1.42, 42.01], [-4.0, -3.03, 42.01], [-4.0, -3.03, 39.76], [-8.81, -1.42, 39.76], [-8.81, -1.42, 37.51], [-4.0, -3.03, 37.51], [-4.0, -3.03, 35.26], [-8.81, -1.42, 35.26], [-8.81, -1.43, 33.03], [-4.0, -3.03, 33.03], [-3.99, -3.04, 30.81], [-8.82, -1.43, 30.8], [-8.81, -1.43, 28.6], [-3.98, -3.04, 28.59], [-2.07, -0.46, 48.64], [-6.89, 1.14, 48.67], [-6.89, 1.14, 46.47], [-2.08, -0.46, 46.49], [-2.07, -0.46, 44.26], [-6.89, 1.14, 44.26], [-6.89, 1.14, 42.01], [-2.07, -0.46, 42.01], [-2.07, -0.46, 39.76], [-6.89, 1.14, 39.76], [-6.89, 1.14, 37.51], [-2.07, -0.46, 37.51], [-2.07, -0.46, 35.26], [-6.89, 1.14, 35.26], [-6.89, 1.14, 33.03], [-2.07, -0.46, 33.04], [-2.08, -0.46, 30.8], [-6.89, 1.15, 30.8], [-6.88, 1.14, 28.6], [-2.06, -0.42, 28.64]], "largest_force_eV_per_A": 0.053}, "run_times": ["structure search with the learned potential PET-MAD and D3 (232 atoms): 649 s on 16 vCPUs (AMD EPYC).", "r²SCAN+rVV10 potentials and edges of a bulk crystal in our DFT code, 2 runs (2 to 4 atoms): 3 to 5 s each on 16 vCPUs (AMD EPYC).", "HSE06 band edges of a bulk crystal in our DFT code, 2 runs (2 to 4 atoms): 4 s each on 16 vCPUs (AMD EPYC).", "r²SCAN+rVV10 relaxation of a slab in our DFT code, 3 runs (112 to 232 atoms): 41 to 746 s each on 16 vCPUs (AMD EPYC).", "r²SCAN+rVV10 single point of a slab in our DFT code, 3 runs (112 to 232 atoms): 16 to 145 s each on 16 vCPUs (AMD EPYC, Intel Xeon)."]}